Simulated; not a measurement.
{"series": "Local modes of C_O–In_Hf in monoclinic HfO₂, by charge", "what_changes": "the charge", "about": "These values are gathered from the members' own records, and the series may have further members that aren't given here. A pair of members is compared in the methods that have both. The methods disagree on it if two put it in opposite orders, each by more than any stated margin, and it's otherwise too close to tell if one is within that margin. Signs are counted likewise. A percentage is null where the mean size is within the margin. Agreement between methods doesn't show that they're right.", "quantities": [{"quantity": "the harmonic wavenumber of the highest local vibrational mode of the defect's light atoms and their neighbours, in cm⁻¹", "methods_and_checks": ["Plane-wave PAW DFT in VASP, by finite displacements, in cells of 64 to 224 sites. Each method relaxes the defect itself, on one fixed lattice. A mode counts as local only outside the host's phonon bands, so a defect with none may still vibrate faster than one whose mode lies in a gap between them. Another method's value is for the mode that is highest in r²SCAN, though it may not be that method's own highest. It's r²SCAN's value times their ratio, which may be from a smaller cell or fewer k-points. A small v is a vacancy. For modes of heavier atoms, r²SCAN passed a check against 45 measured lines in semiconductors, with none in an oxide. It found no mode for one. Its harmonic values of the rest were 2.0% off on average and 9% at worst, and its changes between defects in one host were 8% off, with the right sign in 269 of the 270 that were over 3%. HSE06 was about 2% off, and PBEsol and RPBE 3 to 4% too low."], "members": [{"member": "0", "note": "In r²SCAN it lies 8% above the host's phonon bands. The light atom with the largest share is C (59%), which is nearest to O at 1.46 Å and In at 2.11 Å.", "r²SCAN": 887.0, "HSE06": 932.0, "PBEsol": 940.0, "RPBE": 905.0}, {"member": "+3", "note": "In r²SCAN it lies 27% above the host's phonon bands. The light atom with the largest share is C (72%), which is nearest to O at 1.40 Å and O at 1.42 Å. Its form may be metastable in r²SCAN.", "r²SCAN": 1044.0, "HSE06": 1091.0, "PBEsol": 1017.0, "RPBE": 1008.0}], "agreement": {"margin": 10.0, "all methods": {"on_each_member's_sign": {"agree": 2, "disagree": 0}, "on_each_pair's_order": {"agree": 1, "disagree": 0}}, "HSE06 against r²SCAN": {"on_each_member's_sign": {"agree": 2, "disagree": 0}, "on_each_pair's_order": {"agree": 1, "disagree": 0}, "mean_difference": 46.0, "mean_absolute_difference_as_percent_of_the_mean_size": 4.8, "mean_absolute_difference_in_changes_between_members_as_percent_of_their_mean_size": 1.3}, "PBEsol against r²SCAN": {"on_each_member's_sign": {"agree": 2, "disagree": 0}, "on_each_pair's_order": {"agree": 1, "disagree": 0}, "mean_difference": 13.0, "mean_absolute_difference_as_percent_of_the_mean_size": 4.1, "mean_absolute_difference_in_changes_between_members_as_percent_of_their_mean_size": 51.0}, "RPBE against r²SCAN": {"on_each_member's_sign": {"agree": 2, "disagree": 0}, "on_each_pair's_order": {"agree": 1, "disagree": 0}, "mean_difference": -9.0, "mean_absolute_difference_as_percent_of_the_mean_size": 2.8, "mean_absolute_difference_in_changes_between_members_as_percent_of_their_mean_size": 34.4}}}]}